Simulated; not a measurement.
{"step": "NH* → H* + N*", "face": "Ni₂Al₃(10-11)", "method": "r²SCAN+rVV10 single points in two plane-wave PAW programs, our DFT code and VASP 6.6.1 (at 600 eV, mostly on its GW or hard potentials, with real-space projectors and from a rough start in RPBE), on a saddle and the minima on its two sides, as rev-vdW-DF2 made them from a learned potential's path. They share the slab of 90 atoms, the k-mesh and the smearing. Both values are without spin, so that they can be compared. rev-vdW-DF2 found no moment at the saddle, though r²SCAN may have a lower, magnetic state. The minima needn't be the lowest states of the reactants and products, and a star marks what is adsorbed. This tests the programs, and says nothing of the functional's own error.", "bonded": {"before": "N to 4 Al", "top": "N to 3 Al; H to 1 Al", "after": "N to 4 Al; H to 1 Al"}, "top_above_the_minimum_before_it_eV": {"our DFT code": 1.511, "VASP": 1.504, "difference": "0.007 eV, 0.5% of their mean size"}, "top_above_the_minimum_after_it_eV": {"our DFT code": 1.881, "VASP": 1.886, "difference": "0.005 eV, 0.3% of their mean size"}, "run_times": ["r²SCAN+rVV10 single point on a slab in our DFT code, with a search for lower electronic states, 3 runs (92 atoms): 221 to 245 s each on 16 vCPUs (Intel Xeon)."]}